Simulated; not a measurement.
{"series": "Thermal ALD on Mo(110) from Mo(CH2CHCHCH2)3", "what_changes": "the co-reactant", "about": "These values are gathered from the members' own records, and the series may have further members that aren't given here. A pair of members is compared in the methods that have both. The methods disagree on it if two put it in opposite orders, each by more than any stated margin, and it's otherwise too close to tell if one is within that margin. Signs are counted likewise. A percentage is null where the mean size is within the margin. Agreement between methods doesn't show that they're right.", "quantities": [{"quantity": "the lowest temperature at which the film grows, limited or not, in K", "methods_and_checks": ["Our own mean-field simulations of thermal ALD on one face of the film, every 25 °C from 50 to 650 °C, with rate constants from plane-wave DFT: rev-vdW-DF2's structures and vibrations, and each functional's single points. Doses are 10 Pa of the precursor for 2 s and 100 Pa of each co-reactant for 10 s. optB88-vdW is close kin to rev-vdW-DF2, and RPBE has no dispersion, which can give a molecule a false barrier to landing. The model has only the film's own surface and buries free carbon only where a quantity says so, so it can miss the decomposition that ends a real window. It assumes that by-products never return, so that an uphill cycle can run, that a dose of Si or B limits itself, and that just one layer of a compound film can react in a cycle, and mixes freely. It also assumes that H and a co-reactant's own species don't crowd the precursor's, though in DFT's layers they do. Many windows rest on that, so a note gives rev-vdW-DF2's value with shared crowding where it differs. Each cycle has its own list of steps, whose choice can change a carbon-bearing precursor's growth hundreds of times, and decide whether there is any. A full layer can jam, since a step's products need their whole size in it, which can give a false lack of growth. Growth can be very sensitive to those sizes: making one residue 7% smaller cut one cycle's a hundredfold, and giving fragments that differ only in H their own sizes, in place of one, moved some onsets by over 200 K, in several functionals alike. Growth counts as the film's where it's near its composition, the precursor doesn't go on depositing with its residues, and no one foreign solid stays favoured, with over one atom a nm² of its foreign elements on the face, through all the doses (in unlimited growth, the precursor's) of the last cycle, or of most of the last ones where they swing. One usually is after some dose, so a real film may be impure. Growth doesn't count as self-limited where a longer dose of the precursor, or of a co-reactant with Al or Zn, was found to raise the deposit steeply, to several layers. All four functionals put every checked deposition from a halide, a carbonyl or RuO4 too far uphill, by about half of its enthalpy's mean size, so a lack of growth, or etching, may be false even where they agree. This model missed our pass mark against published processes (70% of each outcome right, and temperatures within 50 K, better than guessing their median and 75% in order). So did an earlier version, whose cases guided its changes. It ran at its own doses, on flat faces, and is fitted to no case, but wasn't built blind to any. Growth counted, self-limited or not, at any temperature that the paper tried, unless one foreign solid stayed favoured. The figures are rev-vdW-DF2's. Its new cases are too few for a pass. Of 6 processes that grew the metal, it grew it in 3, but all of those are just old cases with one more dose. In 6 that grew an oxide or a nitride, it grew no metal, but nothing else either. For 7 precursors, its temperatures of decomposition were a mean 219 K from the published ones (42% of the absolute temperature; +162 K with its sign), or 120 K (23%; +40 K) if their carbon can become graphite, against 85 K for guessing their median. Many of the published ones are only upper bounds, and one is disputed. On the old cases, which are no test of the changes, it grew the metal in 19 of the 24 that did (RPBE in 4, and rev-vdW-DF2 in 2 if every adsorbate crowds every other), and wrongly in 3 of the 11 that didn't. It was off by 78 K (16%; +58 K) in 18 lowest reported temperatures of growth, against 47 K for guessing, and by 267 K (50%; +255 K) in 8 of decomposition, or 126 K (24%; +37 K) with graphite, against 86 K. Temperatures outside 50 to 650 °C count as those ends, and without graphite 9 of the 15 precursors didn't decompose below 650 °C. Most of the processes that grew the metal burn the ligands of Ru, Rh or Ir, and none confirms the model's growth from a chloride, or of a silicide or an aluminide. The model also missed our pass mark on published processes for Co, Cu, Ni, Pt, W and four nitrides, with no silicide or aluminide among them. They were listed beforehand, but the model was then changed after runs on closely related cycles, and a few weren't calculated. In rev-vdW-DF2 it grew the metal in 13 of 15 that did (7 if every adsorbate crowds every other, and 4 in RPBE), though two of those were only a Cu precursor's own decomposition. The count stayed at 13 until more of nitrogen's steps were added, which made it 14, but that came after these results had been seen, so the gain is no test. It grew the metal in just 2 of 12 more that had been set aside as poorer tests. It grew a conducting nitride in 2 of 10 that did, and only from 450 °C. Of 28 that gave an oxide, another nitride or nothing, it wrongly grew the conductor in 11 (4 with that crowding), and nothing in 14. With O₂ or O₃ as the only co-reactant, all 12 processes of Co, Cu, Ni and W really gave oxides, but it gave the metal in 7. It was off by a mean 122 K (23% of the absolute temperature; +89 K with its sign) in 11 lowest reported temperatures of growth, most of all on the nitrides, against 79 K for guessing their median. In 11 temperatures of decomposition, many only bounds and none on Cu or Ni, it was off by 264 K (51%; +264 K), or 135 K (26%; +84 K) with graphite, against 66 K. Those figures count as 650 °C the 2 that didn't grow below that, and the 7 that didn't decompose (1 with graphite)."], "members": [{"member": "(CH3)2NNH2", "note": "None up to 923 K in rev-vdW-DF2, r²SCAN+rVV10, optB88-vdW and RPBE. As the precursor lands, a ligand already lets go of much of its hold on the metal, so its binding includes that, and its first barriers aren't those of the whole molecule. Whether a search finds such a form is partly chance, and can make similar precursors' binding differ by over 2 eV. The precursor's carbon has no sink in the model's main runs, so any that stays shuts the face, and limits the growth by assumption. A lack of deposition by the precursor alone, or a window's upper end, is therefore no sign that it's stable. In the other limit, if its carbon can also become graphite with no barrier, which may be too easy, the precursor alone first goes on depositing at 125 °C in rev-vdW-DF2. Only bare C atoms and chains become graphite, so any other fragments can jam the face, and delay that by over 100 K."}, {"member": "(CH3)3CNH2", "note": "None up to 923 K in rev-vdW-DF2, r²SCAN+rVV10, optB88-vdW and RPBE. As the precursor lands, a ligand already lets go of much of its hold on the metal, so its binding includes that, and its first barriers aren't those of the whole molecule. Whether a search finds such a form is partly chance, and can make similar precursors' binding differ by over 2 eV. The precursor's carbon has no sink in the model's main runs, so any that stays shuts the face, and limits the growth by assumption. A lack of deposition by the precursor alone, or a window's upper end, is therefore no sign that it's stable. In the other limit, if its carbon can also become graphite with no barrier, which may be too easy, the precursor alone first goes on depositing at 125 °C in rev-vdW-DF2. Only bare C atoms and chains become graphite, so any other fragments can jam the face, and delay that by over 100 K."}, {"member": "CH3CH(CH3)OH", "note": "None up to 923 K in rev-vdW-DF2, r²SCAN+rVV10, optB88-vdW and RPBE. As the precursor lands, a ligand already lets go of much of its hold on the metal, so its binding includes that, and its first barriers aren't those of the whole molecule. Whether a search finds such a form is partly chance, and can make similar precursors' binding differ by over 2 eV. The precursor's carbon has no sink in the model's main runs, so any that stays shuts the face, and limits the growth by assumption. A lack of deposition by the precursor alone, or a window's upper end, is therefore no sign that it's stable. In the other limit, if its carbon can also become graphite with no barrier, which may be too easy, the precursor alone first goes on depositing at 125 °C in rev-vdW-DF2. Only bare C atoms and chains become graphite, so any other fragments can jam the face, and delay that by over 100 K."}, {"member": "CH3CH2I and then H2", "note": "None up to 923 K in rev-vdW-DF2, r²SCAN+rVV10, optB88-vdW and RPBE. The cycles already deposit from 873 K in optB88-vdW (solid C) and 748 K in RPBE (solid Mo2C), and only the favouring of that solid keeps this from counting. How much of it would form wasn't calculated. As the precursor lands, a ligand already lets go of much of its hold on the metal, so its binding includes that, and its first barriers aren't those of the whole molecule. Whether a search finds such a form is partly chance, and can make similar precursors' binding differ by over 2 eV. The precursor's carbon has no sink in the model's main runs, so any that stays shuts the face, and limits the growth by assumption. A lack of deposition by the precursor alone, or a window's upper end, is therefore no sign that it's stable. In the other limit, if its carbon can also become graphite with no barrier, which may be too easy, the precursor alone first goes on depositing at 125 °C in rev-vdW-DF2. Only bare C atoms and chains become graphite, so any other fragments can jam the face, and delay that by over 100 K."}, {"member": "CH3CH2OH", "note": "None up to 923 K in rev-vdW-DF2, r²SCAN+rVV10, optB88-vdW and RPBE. As the precursor lands, a ligand already lets go of much of its hold on the metal, so its binding includes that, and its first barriers aren't those of the whole molecule. Whether a search finds such a form is partly chance, and can make similar precursors' binding differ by over 2 eV. The precursor's carbon has no sink in the model's main runs, so any that stays shuts the face, and limits the growth by assumption. A lack of deposition by the precursor alone, or a window's upper end, is therefore no sign that it's stable. In the other limit, if its carbon can also become graphite with no barrier, which may be too easy, the precursor alone first goes on depositing at 125 °C in rev-vdW-DF2. Only bare C atoms and chains become graphite, so any other fragments can jam the face, and delay that by over 100 K."}, {"member": "CH3OH", "note": "None up to 923 K in rev-vdW-DF2, r²SCAN+rVV10, optB88-vdW and RPBE. As the precursor lands, a ligand already lets go of much of its hold on the metal, so its binding includes that, and its first barriers aren't those of the whole molecule. Whether a search finds such a form is partly chance, and can make similar precursors' binding differ by over 2 eV. The precursor's carbon has no sink in the model's main runs, so any that stays shuts the face, and limits the growth by assumption. A lack of deposition by the precursor alone, or a window's upper end, is therefore no sign that it's stable. In the other limit, if its carbon can also become graphite with no barrier, which may be too easy, the precursor alone first goes on depositing at 125 °C in rev-vdW-DF2. Only bare C atoms and chains become graphite, so any other fragments can jam the face, and delay that by over 100 K."}, {"member": "H2", "note": "None up to 923 K in rev-vdW-DF2, r²SCAN+rVV10, optB88-vdW and RPBE. The cycles already deposit from 873 K in optB88-vdW (solid C) and 748 K in RPBE (solid Mo2C), and only the favouring of that solid keeps this from counting. How much of it would form wasn't calculated. As the precursor lands, a ligand already lets go of much of its hold on the metal, so its binding includes that, and its first barriers aren't those of the whole molecule. Whether a search finds such a form is partly chance, and can make similar precursors' binding differ by over 2 eV. The precursor's carbon has no sink in the model's main runs, so any that stays shuts the face, and limits the growth by assumption. A lack of deposition by the precursor alone, or a window's upper end, is therefore no sign that it's stable. In the other limit, if its carbon can also become graphite with no barrier, which may be too easy, the precursor alone first goes on depositing at 125 °C in rev-vdW-DF2. Only bare C atoms and chains become graphite, so any other fragments can jam the face, and delay that by over 100 K."}, {"member": "H2O", "note": "With shared crowding, none. The cycles already deposit from 648 K in rev-vdW-DF2 (solid MoC), 673 K in r²SCAN+rVV10 (solid MoC), 623 K in optB88-vdW (solid C) and 698 K in RPBE (solid Mo2C), and only the favouring of that solid keeps this from counting. How much of it would form wasn't calculated. As the precursor lands, a ligand already lets go of much of its hold on the metal, so its binding includes that, and its first barriers aren't those of the whole molecule. Whether a search finds such a form is partly chance, and can make similar precursors' binding differ by over 2 eV. The precursor's carbon has no sink in the model's main runs, so any that stays shuts the face, and limits the growth by assumption. A lack of deposition by the precursor alone, or a window's upper end, is therefore no sign that it's stable. In the other limit, if its carbon can also become graphite with no barrier, which may be too easy, the precursor alone first goes on depositing at 125 °C in rev-vdW-DF2. Only bare C atoms and chains become graphite, so any other fragments can jam the face, and delay that by over 100 K. Near or below the simulated amounts of O*, DFT's layers rebuild the face or react, so their saturation is unsure, and a real face may go on reacting.", "rev-vdW-DF2": 723.0, "r²SCAN+rVV10": 748.0, "optB88-vdW": 723.0, "RPBE": 798.0}, {"member": "H2O2", "note": "With shared crowding, none. The cycles already deposit from 648 K in rev-vdW-DF2 (solid MoO2), 698 K in r²SCAN+rVV10 (solid MoO2), 648 K in optB88-vdW (solid MoO2) and 573 K in RPBE (solid Mo4O11), and only the favouring of that solid keeps this from counting. How much of it would form wasn't calculated. As the precursor lands, a ligand already lets go of much of its hold on the metal, so its binding includes that, and its first barriers aren't those of the whole molecule. Whether a search finds such a form is partly chance, and can make similar precursors' binding differ by over 2 eV. The precursor's carbon has no sink in the model's main runs, so any that stays shuts the face, and limits the growth by assumption. A lack of deposition by the precursor alone, or a window's upper end, is therefore no sign that it's stable. In the other limit, if its carbon can also become graphite with no barrier, which may be too easy, the precursor alone first goes on depositing at 125 °C in rev-vdW-DF2. Only bare C atoms and chains become graphite, so any other fragments can jam the face, and delay that by over 100 K. Near or below the simulated amounts of O*, DFT's layers rebuild the face or react, so their saturation is unsure, and a real face may go on reacting.", "rev-vdW-DF2": 698.0, "r²SCAN+rVV10": 748.0, "optB88-vdW": 698.0, "RPBE": 623.0}, {"member": "HCHO", "note": "None up to 923 K in rev-vdW-DF2, r²SCAN+rVV10, optB88-vdW and RPBE. The cycles already deposit from 773 K in rev-vdW-DF2 (solid C), 848 K in r²SCAN+rVV10 (solid C) and 773 K in optB88-vdW (solid C), and only the favouring of that solid keeps this from counting. How much of it would form wasn't calculated. As the precursor lands, a ligand already lets go of much of its hold on the metal, so its binding includes that, and its first barriers aren't those of the whole molecule. Whether a search finds such a form is partly chance, and can make similar precursors' binding differ by over 2 eV. The precursor's carbon has no sink in the model's main runs, so any that stays shuts the face, and limits the growth by assumption. A lack of deposition by the precursor alone, or a window's upper end, is therefore no sign that it's stable. In the other limit, if its carbon can also become graphite with no barrier, which may be too easy, the precursor alone first goes on depositing at 125 °C in rev-vdW-DF2. Only bare C atoms and chains become graphite, so any other fragments can jam the face, and delay that by over 100 K. In rev-vdW-DF2, r²SCAN+rVV10 and optB88-vdW the equations couldn't be integrated at some temperatures up to 400 °C, which count as giving no growth. Near or below the simulated amounts of O*, DFT's layers rebuild the face or react, so their saturation is unsure, and a real face may go on reacting."}, {"member": "HCOOH", "note": "With shared crowding, none. The cycles already deposit from 623 K in r²SCAN+rVV10 (solid MoO2) and 648 K in RPBE (solid Mo2C), and only the favouring of that solid keeps this from counting. How much of it would form wasn't calculated. At 400 °C rev-vdW-DF2 favours solid C after Mo(CH2CHCHCH2)3, by 0.57 eV an atom; and MoO2 after HCOOH, by 0.63 eV an atom. The model keeps such atoms on top, for another dose to remove, so a real film may be less pure, or that solid. As the precursor lands, a ligand already lets go of much of its hold on the metal, so its binding includes that, and its first barriers aren't those of the whole molecule. Whether a search finds such a form is partly chance, and can make similar precursors' binding differ by over 2 eV. The precursor's carbon has no sink in the model's main runs, so any that stays shuts the face, and limits the growth by assumption. A lack of deposition by the precursor alone, or a window's upper end, is therefore no sign that it's stable. In the other limit, if its carbon can also become graphite with no barrier, which may be too easy, the precursor alone first goes on depositing at 125 °C in rev-vdW-DF2. Only bare C atoms and chains become graphite, so any other fragments can jam the face, and delay that by over 100 K. At 375 °C in rev-vdW-DF2; 325 °C in r²SCAN+rVV10; 400 °C in optB88-vdW, where no growth is given, Mo starts to deposit within 200 more cycles, though perhaps not as the pure film. A functional was run so long at one temperature at most, so growth may start late at others too. Near or below the simulated amounts of O*, DFT's layers rebuild the face or react, so their saturation is unsure, and a real face may go on reacting.", "rev-vdW-DF2": 673.0, "r²SCAN+rVV10": 673.0, "optB88-vdW": 773.0, "RPBE": 673.0}, {"member": "HI and then H2", "note": "None up to 923 K in rev-vdW-DF2, r²SCAN+rVV10, optB88-vdW and RPBE. The cycles already deposit from 873 K in optB88-vdW (solid C) and 748 K in RPBE (solid Mo2C), and only the favouring of that solid keeps this from counting. How much of it would form wasn't calculated. As the precursor lands, a ligand already lets go of much of its hold on the metal, so its binding includes that, and its first barriers aren't those of the whole molecule. Whether a search finds such a form is partly chance, and can make similar precursors' binding differ by over 2 eV. The precursor's carbon has no sink in the model's main runs, so any that stays shuts the face, and limits the growth by assumption. A lack of deposition by the precursor alone, or a window's upper end, is therefore no sign that it's stable. In the other limit, if its carbon can also become graphite with no barrier, which may be too easy, the precursor alone first goes on depositing at 125 °C in rev-vdW-DF2. Only bare C atoms and chains become graphite, so any other fragments can jam the face, and delay that by over 100 K."}, {"member": "N2H4", "note": "None up to 923 K in rev-vdW-DF2, r²SCAN+rVV10, optB88-vdW and RPBE. With shared crowding, 873 K. The cycles already deposit from 673 K in rev-vdW-DF2 (solid C), 723 K in r²SCAN+rVV10 (solid C), 648 K in optB88-vdW (solid C) and 798 K in RPBE (solid Mo2C), and only the favouring of that solid keeps this from counting. How much of it would form wasn't calculated. As the precursor lands, a ligand already lets go of much of its hold on the metal, so its binding includes that, and its first barriers aren't those of the whole molecule. Whether a search finds such a form is partly chance, and can make similar precursors' binding differ by over 2 eV. The precursor's carbon has no sink in the model's main runs, so any that stays shuts the face, and limits the growth by assumption. A lack of deposition by the precursor alone, or a window's upper end, is therefore no sign that it's stable. In the other limit, if its carbon can also become graphite with no barrier, which may be too easy, the precursor alone first goes on depositing at 125 °C in rev-vdW-DF2. Only bare C atoms and chains become graphite, so any other fragments can jam the face, and delay that by over 100 K. Near or below the simulated amounts of NH* and N*, DFT's layers rebuild the face or react, so their saturation is unsure, and a real face may go on reacting."}, {"member": "N2O", "note": "With shared crowding, none. The cycles already deposit from 648 K in rev-vdW-DF2 (solid MoO2), 698 K in r²SCAN+rVV10 (solid MoO2), 648 K in optB88-vdW (solid MoO2) and 573 K in RPBE (solid Mo4O11), and only the favouring of that solid keeps this from counting. How much of it would form wasn't calculated. As the precursor lands, a ligand already lets go of much of its hold on the metal, so its binding includes that, and its first barriers aren't those of the whole molecule. Whether a search finds such a form is partly chance, and can make similar precursors' binding differ by over 2 eV. The precursor's carbon has no sink in the model's main runs, so any that stays shuts the face, and limits the growth by assumption. A lack of deposition by the precursor alone, or a window's upper end, is therefore no sign that it's stable. In the other limit, if its carbon can also become graphite with no barrier, which may be too easy, the precursor alone first goes on depositing at 125 °C in rev-vdW-DF2. Only bare C atoms and chains become graphite, so any other fragments can jam the face, and delay that by over 100 K. Near or below the simulated amounts of O*, DFT's layers rebuild the face or react, so their saturation is unsure, and a real face may go on reacting.", "rev-vdW-DF2": 698.0, "r²SCAN+rVV10": 748.0, "optB88-vdW": 698.0, "RPBE": 623.0}, {"member": "NH3", "note": "None up to 923 K in rev-vdW-DF2, r²SCAN+rVV10, optB88-vdW and RPBE. The cycles already deposit from 923 K in rev-vdW-DF2 (solid MoC) and 823 K in optB88-vdW (solid C), and only the favouring of that solid keeps this from counting. How much of it would form wasn't calculated. As the precursor lands, a ligand already lets go of much of its hold on the metal, so its binding includes that, and its first barriers aren't those of the whole molecule. Whether a search finds such a form is partly chance, and can make similar precursors' binding differ by over 2 eV. The precursor's carbon has no sink in the model's main runs, so any that stays shuts the face, and limits the growth by assumption. A lack of deposition by the precursor alone, or a window's upper end, is therefore no sign that it's stable. In the other limit, if its carbon can also become graphite with no barrier, which may be too easy, the precursor alone first goes on depositing at 125 °C in rev-vdW-DF2. Only bare C atoms and chains become graphite, so any other fragments can jam the face, and delay that by over 100 K."}, {"member": "NH3 and then H2", "note": "None up to 923 K in rev-vdW-DF2, r²SCAN+rVV10, optB88-vdW and RPBE. The cycles already deposit from 898 K in rev-vdW-DF2 (solid MoC), 773 K in optB88-vdW (solid C) and 748 K in RPBE (solid Mo2C), and only the favouring of that solid keeps this from counting. How much of it would form wasn't calculated. As the precursor lands, a ligand already lets go of much of its hold on the metal, so its binding includes that, and its first barriers aren't those of the whole molecule. Whether a search finds such a form is partly chance, and can make similar precursors' binding differ by over 2 eV. The precursor's carbon has no sink in the model's main runs, so any that stays shuts the face, and limits the growth by assumption. A lack of deposition by the precursor alone, or a window's upper end, is therefore no sign that it's stable. In the other limit, if its carbon can also become graphite with no barrier, which may be too easy, the precursor alone first goes on depositing at 125 °C in rev-vdW-DF2. Only bare C atoms and chains become graphite, so any other fragments can jam the face, and delay that by over 100 K."}, {"member": "O2", "note": "With shared crowding, none. The cycles already deposit from 648 K in rev-vdW-DF2 (solid MoO2), 698 K in r²SCAN+rVV10 (solid MoO2), 648 K in optB88-vdW (solid MoO2) and 573 K in RPBE (solid Mo4O11), and only the favouring of that solid keeps this from counting. How much of it would form wasn't calculated. With O2 or O3 alone, all 12 checked published processes of Co, Cu, Ni and W gave oxides, which can't grow in these cycles, so the growth of metallic Mo is probably false. As the precursor lands, a ligand already lets go of much of its hold on the metal, so its binding includes that, and its first barriers aren't those of the whole molecule. Whether a search finds such a form is partly chance, and can make similar precursors' binding differ by over 2 eV. The precursor's carbon has no sink in the model's main runs, so any that stays shuts the face, and limits the growth by assumption. A lack of deposition by the precursor alone, or a window's upper end, is therefore no sign that it's stable. In the other limit, if its carbon can also become graphite with no barrier, which may be too easy, the precursor alone first goes on depositing at 125 °C in rev-vdW-DF2. Only bare C atoms and chains become graphite, so any other fragments can jam the face, and delay that by over 100 K. Near or below the simulated amounts of O*, DFT's layers rebuild the face or react, so their saturation is unsure, and a real face may go on reacting.", "rev-vdW-DF2": 698.0, "r²SCAN+rVV10": 748.0, "optB88-vdW": 698.0, "RPBE": 623.0}, {"member": "O2 and then CH3OH", "note": "With shared crowding, none. At 275 °C rev-vdW-DF2 favours solid C after Mo(CH2CHCHCH2)3, by 0.60 eV an atom; and MoO2 after O2, by 1.62 eV an atom; and MoC after CH3OH, by 0.34 eV an atom. The model keeps such atoms on top, for another dose to remove, so a real film may be less pure, or that solid. As the precursor lands, a ligand already lets go of much of its hold on the metal, so its binding includes that, and its first barriers aren't those of the whole molecule. Whether a search finds such a form is partly chance, and can make similar precursors' binding differ by over 2 eV. The precursor's carbon has no sink in the model's main runs, so any that stays shuts the face, and limits the growth by assumption. A lack of deposition by the precursor alone, or a window's upper end, is therefore no sign that it's stable. In the other limit, if its carbon can also become graphite with no barrier, which may be too easy, the precursor alone first goes on depositing at 125 °C in rev-vdW-DF2. Only bare C atoms and chains become graphite, so any other fragments can jam the face, and delay that by over 100 K. Near or below the simulated amounts of O*, DFT's layers rebuild the face or react, so their saturation is unsure, and a real face may go on reacting.", "rev-vdW-DF2": 423.0, "r²SCAN+rVV10": 498.0, "optB88-vdW": 448.0, "RPBE": 423.0}, {"member": "O2 and then H2", "note": "With shared crowding, none. The cycles already deposit from 548 K in rev-vdW-DF2 (solid MoO2), 573 K in r²SCAN+rVV10 (solid MoO2), 598 K in optB88-vdW (solid MoO2) and 523 K in RPBE (solid Mo4O11), and only the favouring of that solid keeps this from counting. How much of it would form wasn't calculated. At 375 °C rev-vdW-DF2 favours solid C after Mo(CH2CHCHCH2)3, by 0.57 eV an atom; and MoO2 after O2, by 1.53 eV an atom; and MoO2 after H2, by 0.14 eV an atom. The model keeps such atoms on top, for another dose to remove, so a real film may be less pure, or that solid. As the precursor lands, a ligand already lets go of much of its hold on the metal, so its binding includes that, and its first barriers aren't those of the whole molecule. Whether a search finds such a form is partly chance, and can make similar precursors' binding differ by over 2 eV. The precursor's carbon has no sink in the model's main runs, so any that stays shuts the face, and limits the growth by assumption. A lack of deposition by the precursor alone, or a window's upper end, is therefore no sign that it's stable. In the other limit, if its carbon can also become graphite with no barrier, which may be too easy, the precursor alone first goes on depositing at 125 °C in rev-vdW-DF2. Only bare C atoms and chains become graphite, so any other fragments can jam the face, and delay that by over 100 K. Near or below the simulated amounts of O*, DFT's layers rebuild the face or react, so their saturation is unsure, and a real face may go on reacting.", "rev-vdW-DF2": 623.0, "r²SCAN+rVV10": 673.0, "optB88-vdW": 648.0, "RPBE": 573.0}, {"member": "O2 and then NH3", "note": "With shared crowding, none. The cycles already deposit from 648 K in rev-vdW-DF2 (solid MoO2), 698 K in r²SCAN+rVV10 (solid MoO2), 648 K in optB88-vdW (solid MoO2) and 573 K in RPBE (solid Mo4O11), and only the favouring of that solid keeps this from counting. How much of it would form wasn't calculated. As the precursor lands, a ligand already lets go of much of its hold on the metal, so its binding includes that, and its first barriers aren't those of the whole molecule. Whether a search finds such a form is partly chance, and can make similar precursors' binding differ by over 2 eV. The precursor's carbon has no sink in the model's main runs, so any that stays shuts the face, and limits the growth by assumption. A lack of deposition by the precursor alone, or a window's upper end, is therefore no sign that it's stable. In the other limit, if its carbon can also become graphite with no barrier, which may be too easy, the precursor alone first goes on depositing at 125 °C in rev-vdW-DF2. Only bare C atoms and chains become graphite, so any other fragments can jam the face, and delay that by over 100 K. Near or below the simulated amounts of O*, DFT's layers rebuild the face or react, so their saturation is unsure, and a real face may go on reacting.", "rev-vdW-DF2": 698.0, "r²SCAN+rVV10": 748.0, "optB88-vdW": 698.0, "RPBE": 623.0}, {"member": "O3", "note": "With shared crowding, none. The cycles already deposit from 648 K in rev-vdW-DF2 (solid MoO2), 698 K in r²SCAN+rVV10 (solid MoO2), 648 K in optB88-vdW (solid MoO2) and 573 K in RPBE (solid Mo4O11), and only the favouring of that solid keeps this from counting. How much of it would form wasn't calculated. With O2 or O3 alone, all 12 checked published processes of Co, Cu, Ni and W gave oxides, which can't grow in these cycles, so the growth of metallic Mo is probably false. As the precursor lands, a ligand already lets go of much of its hold on the metal, so its binding includes that, and its first barriers aren't those of the whole molecule. Whether a search finds such a form is partly chance, and can make similar precursors' binding differ by over 2 eV. The precursor's carbon has no sink in the model's main runs, so any that stays shuts the face, and limits the growth by assumption. A lack of deposition by the precursor alone, or a window's upper end, is therefore no sign that it's stable. In the other limit, if its carbon can also become graphite with no barrier, which may be too easy, the precursor alone first goes on depositing at 125 °C in rev-vdW-DF2. Only bare C atoms and chains become graphite, so any other fragments can jam the face, and delay that by over 100 K. Near or below the simulated amounts of O*, DFT's layers rebuild the face or react, so their saturation is unsure, and a real face may go on reacting.", "rev-vdW-DF2": 698.0, "r²SCAN+rVV10": 748.0, "optB88-vdW": 698.0, "RPBE": 623.0}, {"member": "O3 and then H2", "note": "With shared crowding, none. The cycles already deposit from 548 K in rev-vdW-DF2 (solid MoO2), 573 K in r²SCAN+rVV10 (solid MoO2), 598 K in optB88-vdW (solid MoO2) and 523 K in RPBE (solid Mo4O11), and only the favouring of that solid keeps this from counting. How much of it would form wasn't calculated. At 375 °C rev-vdW-DF2 favours solid C after Mo(CH2CHCHCH2)3, by 0.57 eV an atom; and MoO2 after O3, by 1.67 eV an atom; and MoO2 after H2, by 0.14 eV an atom. The model keeps such atoms on top, for another dose to remove, so a real film may be less pure, or that solid. As the precursor lands, a ligand already lets go of much of its hold on the metal, so its binding includes that, and its first barriers aren't those of the whole molecule. Whether a search finds such a form is partly chance, and can make similar precursors' binding differ by over 2 eV. The precursor's carbon has no sink in the model's main runs, so any that stays shuts the face, and limits the growth by assumption. A lack of deposition by the precursor alone, or a window's upper end, is therefore no sign that it's stable. In the other limit, if its carbon can also become graphite with no barrier, which may be too easy, the precursor alone first goes on depositing at 125 °C in rev-vdW-DF2. Only bare C atoms and chains become graphite, so any other fragments can jam the face, and delay that by over 100 K. Near or below the simulated amounts of O*, DFT's layers rebuild the face or react, so their saturation is unsure, and a real face may go on reacting.", "rev-vdW-DF2": 623.0, "r²SCAN+rVV10": 673.0, "optB88-vdW": 648.0, "RPBE": 573.0}, {"member": "chd", "note": "None up to 923 K in rev-vdW-DF2, r²SCAN+rVV10, optB88-vdW and RPBE. As the precursor lands, a ligand already lets go of much of its hold on the metal, so its binding includes that, and its first barriers aren't those of the whole molecule. Whether a search finds such a form is partly chance, and can make similar precursors' binding differ by over 2 eV. The precursor's carbon has no sink in the model's main runs, so any that stays shuts the face, and limits the growth by assumption. A lack of deposition by the precursor alone, or a window's upper end, is therefore no sign that it's stable. In the other limit, if its carbon can also become graphite with no barrier, which may be too easy, the precursor alone first goes on depositing at 125 °C in rev-vdW-DF2. Only bare C atoms and chains become graphite, so any other fragments can jam the face, and delay that by over 100 K."}], "agreement": {"margin": 25.0, "all methods but RPBE": {"on_each_member's_sign": {"agree": 10, "disagree": 0}, "on_each_pair's_order": {"agree": 21, "disagree": 6, "too_close_to_tell": 18}}, "all methods": {"on_each_member's_sign": {"agree": 10, "disagree": 0}, "on_each_pair's_order": {"agree": 21, "disagree": 6, "too_close_to_tell": 18}}, "r²SCAN+rVV10 against rev-vdW-DF2": {"on_each_member's_sign": {"agree": 10, "disagree": 0}, "on_each_pair's_order": {"agree": 22, "disagree": 0, "too_close_to_tell": 23}, "mean_difference": 45.0, "mean_absolute_difference_as_percent_of_the_mean_size": 6.9, "mean_absolute_difference_in_changes_between_members_as_percent_of_their_mean_size": 23.1}, "optB88-vdW against rev-vdW-DF2": {"on_each_member's_sign": {"agree": 10, "disagree": 0}, "on_each_pair's_order": {"agree": 23, "disagree": 1, "too_close_to_tell": 21}, "mean_difference": 17.5, "mean_absolute_difference_as_percent_of_the_mean_size": 2.7, "mean_absolute_difference_in_changes_between_members_as_percent_of_their_mean_size": 34.7}, "RPBE against rev-vdW-DF2": {"on_each_member's_sign": {"agree": 10, "disagree": 0}, "on_each_pair's_order": {"agree": 24, "disagree": 0, "too_close_to_tell": 21}, "mean_difference": -40.0, "mean_absolute_difference_as_percent_of_the_mean_size": 8.4, "mean_absolute_difference_in_changes_between_members_as_percent_of_their_mean_size": 63.9}}}, {"quantity": "the width of the film's window of self-limited growth up to 400 °C, in K (25 for each temperature in it)", "methods_and_checks": ["Our own mean-field simulations of thermal ALD on one face of the film, every 25 °C from 50 to 650 °C, with rate constants from plane-wave DFT: rev-vdW-DF2's structures and vibrations, and each functional's single points. Doses are 10 Pa of the precursor for 2 s and 100 Pa of each co-reactant for 10 s. optB88-vdW is close kin to rev-vdW-DF2, and RPBE has no dispersion, which can give a molecule a false barrier to landing. The model has only the film's own surface and buries free carbon only where a quantity says so, so it can miss the decomposition that ends a real window. It assumes that by-products never return, so that an uphill cycle can run, that a dose of Si or B limits itself, and that just one layer of a compound film can react in a cycle, and mixes freely. It also assumes that H and a co-reactant's own species don't crowd the precursor's, though in DFT's layers they do. Many windows rest on that, so a note gives rev-vdW-DF2's value with shared crowding where it differs. Each cycle has its own list of steps, whose choice can change a carbon-bearing precursor's growth hundreds of times, and decide whether there is any. A full layer can jam, since a step's products need their whole size in it, which can give a false lack of growth. Growth can be very sensitive to those sizes: making one residue 7% smaller cut one cycle's a hundredfold, and giving fragments that differ only in H their own sizes, in place of one, moved some onsets by over 200 K, in several functionals alike. Growth counts as the film's where it's near its composition, the precursor doesn't go on depositing with its residues, and no one foreign solid stays favoured, with over one atom a nm² of its foreign elements on the face, through all the doses (in unlimited growth, the precursor's) of the last cycle, or of most of the last ones where they swing. One usually is after some dose, so a real film may be impure. Growth doesn't count as self-limited where a longer dose of the precursor, or of a co-reactant with Al or Zn, was found to raise the deposit steeply, to several layers. All four functionals put every checked deposition from a halide, a carbonyl or RuO4 too far uphill, by about half of its enthalpy's mean size, so a lack of growth, or etching, may be false even where they agree. This model missed our pass mark against published processes (70% of each outcome right, and temperatures within 50 K, better than guessing their median and 75% in order). So did an earlier version, whose cases guided its changes. It ran at its own doses, on flat faces, and is fitted to no case, but wasn't built blind to any. Growth counted, self-limited or not, at any temperature that the paper tried, unless one foreign solid stayed favoured. The figures are rev-vdW-DF2's. Its new cases are too few for a pass. Of 6 processes that grew the metal, it grew it in 3, but all of those are just old cases with one more dose. In 6 that grew an oxide or a nitride, it grew no metal, but nothing else either. For 7 precursors, its temperatures of decomposition were a mean 219 K from the published ones (42% of the absolute temperature; +162 K with its sign), or 120 K (23%; +40 K) if their carbon can become graphite, against 85 K for guessing their median. Many of the published ones are only upper bounds, and one is disputed. On the old cases, which are no test of the changes, it grew the metal in 19 of the 24 that did (RPBE in 4, and rev-vdW-DF2 in 2 if every adsorbate crowds every other), and wrongly in 3 of the 11 that didn't. It was off by 78 K (16%; +58 K) in 18 lowest reported temperatures of growth, against 47 K for guessing, and by 267 K (50%; +255 K) in 8 of decomposition, or 126 K (24%; +37 K) with graphite, against 86 K. Temperatures outside 50 to 650 °C count as those ends, and without graphite 9 of the 15 precursors didn't decompose below 650 °C. Most of the processes that grew the metal burn the ligands of Ru, Rh or Ir, and none confirms the model's growth from a chloride, or of a silicide or an aluminide. The model also missed our pass mark on published processes for Co, Cu, Ni, Pt, W and four nitrides, with no silicide or aluminide among them. They were listed beforehand, but the model was then changed after runs on closely related cycles, and a few weren't calculated. In rev-vdW-DF2 it grew the metal in 13 of 15 that did (7 if every adsorbate crowds every other, and 4 in RPBE), though two of those were only a Cu precursor's own decomposition. The count stayed at 13 until more of nitrogen's steps were added, which made it 14, but that came after these results had been seen, so the gain is no test. It grew the metal in just 2 of 12 more that had been set aside as poorer tests. It grew a conducting nitride in 2 of 10 that did, and only from 450 °C. Of 28 that gave an oxide, another nitride or nothing, it wrongly grew the conductor in 11 (4 with that crowding), and nothing in 14. With O₂ or O₃ as the only co-reactant, all 12 processes of Co, Cu, Ni and W really gave oxides, but it gave the metal in 7. It was off by a mean 122 K (23% of the absolute temperature; +89 K with its sign) in 11 lowest reported temperatures of growth, most of all on the nitrides, against 79 K for guessing their median. In 11 temperatures of decomposition, many only bounds and none on Cu or Ni, it was off by 264 K (51%; +264 K), or 135 K (26%; +84 K) with graphite, against 66 K. Those figures count as 650 °C the 2 that didn't grow below that, and the 7 that didn't decompose (1 with graphite)."], "members": [{"member": "(CH3)2NNH2", "note": "As the precursor lands, a ligand already lets go of much of its hold on the metal, so its binding includes that, and its first barriers aren't those of the whole molecule. Whether a search finds such a form is partly chance, and can make similar precursors' binding differ by over 2 eV. The precursor's carbon has no sink in the model's main runs, so any that stays shuts the face, and limits the growth by assumption. A lack of deposition by the precursor alone, or a window's upper end, is therefore no sign that it's stable. In the other limit, if its carbon can also become graphite with no barrier, which may be too easy, the precursor alone first goes on depositing at 125 °C in rev-vdW-DF2. Only bare C atoms and chains become graphite, so any other fragments can jam the face, and delay that by over 100 K.", "rev-vdW-DF2": 0.0, "r²SCAN+rVV10": 0.0, "optB88-vdW": 0.0, "RPBE": 0.0}, {"member": "(CH3)3CNH2", "note": "As the precursor lands, a ligand already lets go of much of its hold on the metal, so its binding includes that, and its first barriers aren't those of the whole molecule. Whether a search finds such a form is partly chance, and can make similar precursors' binding differ by over 2 eV. The precursor's carbon has no sink in the model's main runs, so any that stays shuts the face, and limits the growth by assumption. A lack of deposition by the precursor alone, or a window's upper end, is therefore no sign that it's stable. In the other limit, if its carbon can also become graphite with no barrier, which may be too easy, the precursor alone first goes on depositing at 125 °C in rev-vdW-DF2. Only bare C atoms and chains become graphite, so any other fragments can jam the face, and delay that by over 100 K.", "rev-vdW-DF2": 0.0, "r²SCAN+rVV10": 0.0, "optB88-vdW": 0.0, "RPBE": 0.0}, {"member": "CH3CH(CH3)OH", "note": "As the precursor lands, a ligand already lets go of much of its hold on the metal, so its binding includes that, and its first barriers aren't those of the whole molecule. Whether a search finds such a form is partly chance, and can make similar precursors' binding differ by over 2 eV. The precursor's carbon has no sink in the model's main runs, so any that stays shuts the face, and limits the growth by assumption. A lack of deposition by the precursor alone, or a window's upper end, is therefore no sign that it's stable. In the other limit, if its carbon can also become graphite with no barrier, which may be too easy, the precursor alone first goes on depositing at 125 °C in rev-vdW-DF2. Only bare C atoms and chains become graphite, so any other fragments can jam the face, and delay that by over 100 K.", "rev-vdW-DF2": 0.0, "r²SCAN+rVV10": 0.0, "optB88-vdW": 0.0, "RPBE": 0.0}, {"member": "CH3CH2I and then H2", "note": "As the precursor lands, a ligand already lets go of much of its hold on the metal, so its binding includes that, and its first barriers aren't those of the whole molecule. Whether a search finds such a form is partly chance, and can make similar precursors' binding differ by over 2 eV. The precursor's carbon has no sink in the model's main runs, so any that stays shuts the face, and limits the growth by assumption. A lack of deposition by the precursor alone, or a window's upper end, is therefore no sign that it's stable. In the other limit, if its carbon can also become graphite with no barrier, which may be too easy, the precursor alone first goes on depositing at 125 °C in rev-vdW-DF2. Only bare C atoms and chains become graphite, so any other fragments can jam the face, and delay that by over 100 K.", "rev-vdW-DF2": 0.0, "r²SCAN+rVV10": 0.0, "optB88-vdW": 0.0, "RPBE": 0.0}, {"member": "CH3CH2OH", "note": "As the precursor lands, a ligand already lets go of much of its hold on the metal, so its binding includes that, and its first barriers aren't those of the whole molecule. Whether a search finds such a form is partly chance, and can make similar precursors' binding differ by over 2 eV. The precursor's carbon has no sink in the model's main runs, so any that stays shuts the face, and limits the growth by assumption. A lack of deposition by the precursor alone, or a window's upper end, is therefore no sign that it's stable. In the other limit, if its carbon can also become graphite with no barrier, which may be too easy, the precursor alone first goes on depositing at 125 °C in rev-vdW-DF2. Only bare C atoms and chains become graphite, so any other fragments can jam the face, and delay that by over 100 K.", "rev-vdW-DF2": 0.0, "r²SCAN+rVV10": 0.0, "optB88-vdW": 0.0, "RPBE": 0.0}, {"member": "CH3OH", "note": "As the precursor lands, a ligand already lets go of much of its hold on the metal, so its binding includes that, and its first barriers aren't those of the whole molecule. Whether a search finds such a form is partly chance, and can make similar precursors' binding differ by over 2 eV. The precursor's carbon has no sink in the model's main runs, so any that stays shuts the face, and limits the growth by assumption. A lack of deposition by the precursor alone, or a window's upper end, is therefore no sign that it's stable. In the other limit, if its carbon can also become graphite with no barrier, which may be too easy, the precursor alone first goes on depositing at 125 °C in rev-vdW-DF2. Only bare C atoms and chains become graphite, so any other fragments can jam the face, and delay that by over 100 K.", "rev-vdW-DF2": 0.0, "r²SCAN+rVV10": 0.0, "optB88-vdW": 0.0, "RPBE": 0.0}, {"member": "H2", "note": "As the precursor lands, a ligand already lets go of much of its hold on the metal, so its binding includes that, and its first barriers aren't those of the whole molecule. Whether a search finds such a form is partly chance, and can make similar precursors' binding differ by over 2 eV. The precursor's carbon has no sink in the model's main runs, so any that stays shuts the face, and limits the growth by assumption. A lack of deposition by the precursor alone, or a window's upper end, is therefore no sign that it's stable. In the other limit, if its carbon can also become graphite with no barrier, which may be too easy, the precursor alone first goes on depositing at 125 °C in rev-vdW-DF2. Only bare C atoms and chains become graphite, so any other fragments can jam the face, and delay that by over 100 K.", "rev-vdW-DF2": 0.0, "r²SCAN+rVV10": 0.0, "optB88-vdW": 0.0, "RPBE": 0.0}, {"member": "H2O", "note": "As the precursor lands, a ligand already lets go of much of its hold on the metal, so its binding includes that, and its first barriers aren't those of the whole molecule. Whether a search finds such a form is partly chance, and can make similar precursors' binding differ by over 2 eV. The precursor's carbon has no sink in the model's main runs, so any that stays shuts the face, and limits the growth by assumption. A lack of deposition by the precursor alone, or a window's upper end, is therefore no sign that it's stable. In the other limit, if its carbon can also become graphite with no barrier, which may be too easy, the precursor alone first goes on depositing at 125 °C in rev-vdW-DF2. Only bare C atoms and chains become graphite, so any other fragments can jam the face, and delay that by over 100 K. Near or below the simulated amounts of O*, DFT's layers rebuild the face or react, so their saturation is unsure, and a real face may go on reacting.", "rev-vdW-DF2": 0.0, "r²SCAN+rVV10": 0.0, "optB88-vdW": 0.0, "RPBE": 0.0}, {"member": "H2O2", "note": "As the precursor lands, a ligand already lets go of much of its hold on the metal, so its binding includes that, and its first barriers aren't those of the whole molecule. Whether a search finds such a form is partly chance, and can make similar precursors' binding differ by over 2 eV. The precursor's carbon has no sink in the model's main runs, so any that stays shuts the face, and limits the growth by assumption. A lack of deposition by the precursor alone, or a window's upper end, is therefore no sign that it's stable. In the other limit, if its carbon can also become graphite with no barrier, which may be too easy, the precursor alone first goes on depositing at 125 °C in rev-vdW-DF2. Only bare C atoms and chains become graphite, so any other fragments can jam the face, and delay that by over 100 K. Near or below the simulated amounts of O*, DFT's layers rebuild the face or react, so their saturation is unsure, and a real face may go on reacting.", "rev-vdW-DF2": 0.0, "r²SCAN+rVV10": 0.0, "optB88-vdW": 0.0, "RPBE": 75.0}, {"member": "HCHO", "note": "As the precursor lands, a ligand already lets go of much of its hold on the metal, so its binding includes that, and its first barriers aren't those of the whole molecule. Whether a search finds such a form is partly chance, and can make similar precursors' binding differ by over 2 eV. The precursor's carbon has no sink in the model's main runs, so any that stays shuts the face, and limits the growth by assumption. A lack of deposition by the precursor alone, or a window's upper end, is therefore no sign that it's stable. In the other limit, if its carbon can also become graphite with no barrier, which may be too easy, the precursor alone first goes on depositing at 125 °C in rev-vdW-DF2. Only bare C atoms and chains become graphite, so any other fragments can jam the face, and delay that by over 100 K. In rev-vdW-DF2, r²SCAN+rVV10 and optB88-vdW the equations couldn't be integrated at some temperatures up to 400 °C, which count as giving no growth. Near or below the simulated amounts of O*, DFT's layers rebuild the face or react, so their saturation is unsure, and a real face may go on reacting.", "rev-vdW-DF2": 0.0, "r²SCAN+rVV10": 0.0, "optB88-vdW": 0.0, "RPBE": 0.0}, {"member": "HCOOH", "note": "With shared crowding, 0 K. The precursor's own deposition leaves 0 K of rev-vdW-DF2's window if its carbon can also become graphite with no barrier. At 400 °C rev-vdW-DF2 favours solid C after Mo(CH2CHCHCH2)3, by 0.57 eV an atom; and MoO2 after HCOOH, by 0.63 eV an atom. The model keeps such atoms on top, for another dose to remove, so a real film may be less pure, or that solid. As the precursor lands, a ligand already lets go of much of its hold on the metal, so its binding includes that, and its first barriers aren't those of the whole molecule. Whether a search finds such a form is partly chance, and can make similar precursors' binding differ by over 2 eV. The precursor's carbon has no sink in the model's main runs, so any that stays shuts the face, and limits the growth by assumption. A lack of deposition by the precursor alone, or a window's upper end, is therefore no sign that it's stable. In the other limit, if its carbon can also become graphite with no barrier, which may be too easy, the precursor alone first goes on depositing at 125 °C in rev-vdW-DF2. Only bare C atoms and chains become graphite, so any other fragments can jam the face, and delay that by over 100 K. At 375 °C in rev-vdW-DF2; 325 °C in r²SCAN+rVV10; 400 °C in optB88-vdW, where no growth is given, Mo starts to deposit within 200 more cycles, though perhaps not as the pure film. A functional was run so long at one temperature at most, so growth may start late at others too. Near or below the simulated amounts of O*, DFT's layers rebuild the face or react, so their saturation is unsure, and a real face may go on reacting.", "rev-vdW-DF2": 25.0, "r²SCAN+rVV10": 25.0, "optB88-vdW": 0.0, "RPBE": 25.0}, {"member": "HI and then H2", "note": "As the precursor lands, a ligand already lets go of much of its hold on the metal, so its binding includes that, and its first barriers aren't those of the whole molecule. Whether a search finds such a form is partly chance, and can make similar precursors' binding differ by over 2 eV. The precursor's carbon has no sink in the model's main runs, so any that stays shuts the face, and limits the growth by assumption. A lack of deposition by the precursor alone, or a window's upper end, is therefore no sign that it's stable. In the other limit, if its carbon can also become graphite with no barrier, which may be too easy, the precursor alone first goes on depositing at 125 °C in rev-vdW-DF2. Only bare C atoms and chains become graphite, so any other fragments can jam the face, and delay that by over 100 K.", "rev-vdW-DF2": 0.0, "r²SCAN+rVV10": 0.0, "optB88-vdW": 0.0, "RPBE": 0.0}, {"member": "N2H4", "note": "As the precursor lands, a ligand already lets go of much of its hold on the metal, so its binding includes that, and its first barriers aren't those of the whole molecule. Whether a search finds such a form is partly chance, and can make similar precursors' binding differ by over 2 eV. The precursor's carbon has no sink in the model's main runs, so any that stays shuts the face, and limits the growth by assumption. A lack of deposition by the precursor alone, or a window's upper end, is therefore no sign that it's stable. In the other limit, if its carbon can also become graphite with no barrier, which may be too easy, the precursor alone first goes on depositing at 125 °C in rev-vdW-DF2. Only bare C atoms and chains become graphite, so any other fragments can jam the face, and delay that by over 100 K. Near or below the simulated amounts of NH* and N*, DFT's layers rebuild the face or react, so their saturation is unsure, and a real face may go on reacting.", "rev-vdW-DF2": 0.0, "r²SCAN+rVV10": 0.0, "optB88-vdW": 0.0, "RPBE": 0.0}, {"member": "N2O", "note": "As the precursor lands, a ligand already lets go of much of its hold on the metal, so its binding includes that, and its first barriers aren't those of the whole molecule. Whether a search finds such a form is partly chance, and can make similar precursors' binding differ by over 2 eV. The precursor's carbon has no sink in the model's main runs, so any that stays shuts the face, and limits the growth by assumption. A lack of deposition by the precursor alone, or a window's upper end, is therefore no sign that it's stable. In the other limit, if its carbon can also become graphite with no barrier, which may be too easy, the precursor alone first goes on depositing at 125 °C in rev-vdW-DF2. Only bare C atoms and chains become graphite, so any other fragments can jam the face, and delay that by over 100 K. Near or below the simulated amounts of O*, DFT's layers rebuild the face or react, so their saturation is unsure, and a real face may go on reacting.", "rev-vdW-DF2": 0.0, "r²SCAN+rVV10": 0.0, "optB88-vdW": 0.0, "RPBE": 75.0}, {"member": "NH3", "note": "As the precursor lands, a ligand already lets go of much of its hold on the metal, so its binding includes that, and its first barriers aren't those of the whole molecule. Whether a search finds such a form is partly chance, and can make similar precursors' binding differ by over 2 eV. The precursor's carbon has no sink in the model's main runs, so any that stays shuts the face, and limits the growth by assumption. A lack of deposition by the precursor alone, or a window's upper end, is therefore no sign that it's stable. In the other limit, if its carbon can also become graphite with no barrier, which may be too easy, the precursor alone first goes on depositing at 125 °C in rev-vdW-DF2. Only bare C atoms and chains become graphite, so any other fragments can jam the face, and delay that by over 100 K.", "rev-vdW-DF2": 0.0, "r²SCAN+rVV10": 0.0, "optB88-vdW": 0.0, "RPBE": 0.0}, {"member": "NH3 and then H2", "note": "As the precursor lands, a ligand already lets go of much of its hold on the metal, so its binding includes that, and its first barriers aren't those of the whole molecule. Whether a search finds such a form is partly chance, and can make similar precursors' binding differ by over 2 eV. The precursor's carbon has no sink in the model's main runs, so any that stays shuts the face, and limits the growth by assumption. A lack of deposition by the precursor alone, or a window's upper end, is therefore no sign that it's stable. In the other limit, if its carbon can also become graphite with no barrier, which may be too easy, the precursor alone first goes on depositing at 125 °C in rev-vdW-DF2. Only bare C atoms and chains become graphite, so any other fragments can jam the face, and delay that by over 100 K.", "rev-vdW-DF2": 0.0, "r²SCAN+rVV10": 0.0, "optB88-vdW": 0.0, "RPBE": 0.0}, {"member": "O2", "note": "With O2 or O3 alone, all 12 checked published processes of Co, Cu, Ni and W gave oxides, which can't grow in these cycles, so the growth of metallic Mo is probably false. As the precursor lands, a ligand already lets go of much of its hold on the metal, so its binding includes that, and its first barriers aren't those of the whole molecule. Whether a search finds such a form is partly chance, and can make similar precursors' binding differ by over 2 eV. The precursor's carbon has no sink in the model's main runs, so any that stays shuts the face, and limits the growth by assumption. A lack of deposition by the precursor alone, or a window's upper end, is therefore no sign that it's stable. In the other limit, if its carbon can also become graphite with no barrier, which may be too easy, the precursor alone first goes on depositing at 125 °C in rev-vdW-DF2. Only bare C atoms and chains become graphite, so any other fragments can jam the face, and delay that by over 100 K. Near or below the simulated amounts of O*, DFT's layers rebuild the face or react, so their saturation is unsure, and a real face may go on reacting.", "rev-vdW-DF2": 0.0, "r²SCAN+rVV10": 0.0, "optB88-vdW": 0.0, "RPBE": 75.0}, {"member": "O2 and then CH3OH", "note": "With shared crowding, 0 K. The precursor's own deposition leaves 0 K of rev-vdW-DF2's window if its carbon can also become graphite with no barrier. At 275 °C rev-vdW-DF2 favours solid C after Mo(CH2CHCHCH2)3, by 0.60 eV an atom; and MoO2 after O2, by 1.62 eV an atom; and MoC after CH3OH, by 0.34 eV an atom. The model keeps such atoms on top, for another dose to remove, so a real film may be less pure, or that solid. As the precursor lands, a ligand already lets go of much of its hold on the metal, so its binding includes that, and its first barriers aren't those of the whole molecule. Whether a search finds such a form is partly chance, and can make similar precursors' binding differ by over 2 eV. The precursor's carbon has no sink in the model's main runs, so any that stays shuts the face, and limits the growth by assumption. A lack of deposition by the precursor alone, or a window's upper end, is therefore no sign that it's stable. In the other limit, if its carbon can also become graphite with no barrier, which may be too easy, the precursor alone first goes on depositing at 125 °C in rev-vdW-DF2. Only bare C atoms and chains become graphite, so any other fragments can jam the face, and delay that by over 100 K. Near or below the simulated amounts of O*, DFT's layers rebuild the face or react, so their saturation is unsure, and a real face may go on reacting.", "rev-vdW-DF2": 275.0, "r²SCAN+rVV10": 25.0, "optB88-vdW": 200.0, "RPBE": 275.0}, {"member": "O2 and then H2", "note": "With shared crowding, 0 K. The precursor's own deposition leaves 0 K of rev-vdW-DF2's window if its carbon can also become graphite with no barrier. At 375 °C rev-vdW-DF2 favours solid C after Mo(CH2CHCHCH2)3, by 0.57 eV an atom; and MoO2 after O2, by 1.53 eV an atom; and MoO2 after H2, by 0.14 eV an atom. The model keeps such atoms on top, for another dose to remove, so a real film may be less pure, or that solid. As the precursor lands, a ligand already lets go of much of its hold on the metal, so its binding includes that, and its first barriers aren't those of the whole molecule. Whether a search finds such a form is partly chance, and can make similar precursors' binding differ by over 2 eV. The precursor's carbon has no sink in the model's main runs, so any that stays shuts the face, and limits the growth by assumption. A lack of deposition by the precursor alone, or a window's upper end, is therefore no sign that it's stable. In the other limit, if its carbon can also become graphite with no barrier, which may be too easy, the precursor alone first goes on depositing at 125 °C in rev-vdW-DF2. Only bare C atoms and chains become graphite, so any other fragments can jam the face, and delay that by over 100 K. Near or below the simulated amounts of O*, DFT's layers rebuild the face or react, so their saturation is unsure, and a real face may go on reacting.", "rev-vdW-DF2": 75.0, "r²SCAN+rVV10": 25.0, "optB88-vdW": 50.0, "RPBE": 125.0}, {"member": "O2 and then NH3", "note": "As the precursor lands, a ligand already lets go of much of its hold on the metal, so its binding includes that, and its first barriers aren't those of the whole molecule. Whether a search finds such a form is partly chance, and can make similar precursors' binding differ by over 2 eV. The precursor's carbon has no sink in the model's main runs, so any that stays shuts the face, and limits the growth by assumption. A lack of deposition by the precursor alone, or a window's upper end, is therefore no sign that it's stable. In the other limit, if its carbon can also become graphite with no barrier, which may be too easy, the precursor alone first goes on depositing at 125 °C in rev-vdW-DF2. Only bare C atoms and chains become graphite, so any other fragments can jam the face, and delay that by over 100 K. Near or below the simulated amounts of O*, DFT's layers rebuild the face or react, so their saturation is unsure, and a real face may go on reacting.", "rev-vdW-DF2": 0.0, "r²SCAN+rVV10": 0.0, "optB88-vdW": 0.0, "RPBE": 75.0}, {"member": "O3", "note": "With O2 or O3 alone, all 12 checked published processes of Co, Cu, Ni and W gave oxides, which can't grow in these cycles, so the growth of metallic Mo is probably false. As the precursor lands, a ligand already lets go of much of its hold on the metal, so its binding includes that, and its first barriers aren't those of the whole molecule. Whether a search finds such a form is partly chance, and can make similar precursors' binding differ by over 2 eV. The precursor's carbon has no sink in the model's main runs, so any that stays shuts the face, and limits the growth by assumption. A lack of deposition by the precursor alone, or a window's upper end, is therefore no sign that it's stable. In the other limit, if its carbon can also become graphite with no barrier, which may be too easy, the precursor alone first goes on depositing at 125 °C in rev-vdW-DF2. Only bare C atoms and chains become graphite, so any other fragments can jam the face, and delay that by over 100 K. Near or below the simulated amounts of O*, DFT's layers rebuild the face or react, so their saturation is unsure, and a real face may go on reacting.", "rev-vdW-DF2": 0.0, "r²SCAN+rVV10": 0.0, "optB88-vdW": 0.0, "RPBE": 75.0}, {"member": "O3 and then H2", "note": "With shared crowding, 0 K. The precursor's own deposition leaves 0 K of rev-vdW-DF2's window if its carbon can also become graphite with no barrier. At 375 °C rev-vdW-DF2 favours solid C after Mo(CH2CHCHCH2)3, by 0.57 eV an atom; and MoO2 after O3, by 1.67 eV an atom; and MoO2 after H2, by 0.14 eV an atom. The model keeps such atoms on top, for another dose to remove, so a real film may be less pure, or that solid. As the precursor lands, a ligand already lets go of much of its hold on the metal, so its binding includes that, and its first barriers aren't those of the whole molecule. Whether a search finds such a form is partly chance, and can make similar precursors' binding differ by over 2 eV. The precursor's carbon has no sink in the model's main runs, so any that stays shuts the face, and limits the growth by assumption. A lack of deposition by the precursor alone, or a window's upper end, is therefore no sign that it's stable. In the other limit, if its carbon can also become graphite with no barrier, which may be too easy, the precursor alone first goes on depositing at 125 °C in rev-vdW-DF2. Only bare C atoms and chains become graphite, so any other fragments can jam the face, and delay that by over 100 K. Near or below the simulated amounts of O*, DFT's layers rebuild the face or react, so their saturation is unsure, and a real face may go on reacting.", "rev-vdW-DF2": 75.0, "r²SCAN+rVV10": 25.0, "optB88-vdW": 50.0, "RPBE": 125.0}, {"member": "chd", "note": "As the precursor lands, a ligand already lets go of much of its hold on the metal, so its binding includes that, and its first barriers aren't those of the whole molecule. Whether a search finds such a form is partly chance, and can make similar precursors' binding differ by over 2 eV. The precursor's carbon has no sink in the model's main runs, so any that stays shuts the face, and limits the growth by assumption. A lack of deposition by the precursor alone, or a window's upper end, is therefore no sign that it's stable. In the other limit, if its carbon can also become graphite with no barrier, which may be too easy, the precursor alone first goes on depositing at 125 °C in rev-vdW-DF2. Only bare C atoms and chains become graphite, so any other fragments can jam the face, and delay that by over 100 K.", "rev-vdW-DF2": 0.0, "r²SCAN+rVV10": 0.0, "optB88-vdW": 0.0, "RPBE": 0.0}], "agreement": {"margin": 25.0, "all methods but RPBE": {"on_each_member's_sign": {"agree": 0, "disagree": 0, "too_close_to_tell": 23}, "on_each_pair's_order": {"agree": 0, "disagree": 0, "too_close_to_tell": 253}}, "all methods": {"on_each_member's_sign": {"agree": 0, "disagree": 0, "too_close_to_tell": 23}, "on_each_pair's_order": {"agree": 0, "disagree": 0, "too_close_to_tell": 253}}, "r²SCAN+rVV10 against rev-vdW-DF2": {"on_each_member's_sign": {"agree": 0, "disagree": 0, "too_close_to_tell": 23}, "on_each_pair's_order": {"agree": 0, "disagree": 0, "too_close_to_tell": 253}, "mean_difference": -15.2, "mean_absolute_difference_as_percent_of_the_mean_size": null, "mean_absolute_difference_in_changes_between_members_as_percent_of_their_mean_size": 79.6}, "optB88-vdW against rev-vdW-DF2": {"on_each_member's_sign": {"agree": 3, "disagree": 0, "too_close_to_tell": 20}, "on_each_pair's_order": {"agree": 62, "disagree": 0, "too_close_to_tell": 191}, "mean_difference": -6.52, "mean_absolute_difference_as_percent_of_the_mean_size": null, "mean_absolute_difference_in_changes_between_members_as_percent_of_their_mean_size": 32.3}, "RPBE against rev-vdW-DF2": {"on_each_member's_sign": {"agree": 3, "disagree": 0, "too_close_to_tell": 20}, "on_each_pair's_order": {"agree": 62, "disagree": 0, "too_close_to_tell": 191}, "mean_difference": 20.7, "mean_absolute_difference_as_percent_of_the_mean_size": null, "mean_absolute_difference_in_changes_between_members_as_percent_of_their_mean_size": 84.4}}}]}